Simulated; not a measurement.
{"series": "Adsorption of ammonia and the methylamines on fluorinated α-Al₂O₃(0001), with 15.3 bridging F per nm²", "what_changes": "the number of methyl groups", "about": "These values are gathered from the members' own records, and the series may have further members that aren't given here. A pair of members is compared in the methods that have both. The methods disagree on it if two put it in opposite orders, each by more than any stated margin, and it's otherwise too close to tell if one is within that margin. Signs are counted likewise. A percentage is null where the mean size is within the margin. Agreement between methods doesn't show that they're right.", "quantities": [{"quantity": "adsorption energy, in eV", "methods_and_checks": ["Plane-wave PAW DFT, with one adsorbate in a periodic slab's cell. A learned potential proposed the poses, r²SCAN+rVV10 relaxed the best, and the other functionals took its lowest structure, which they relaxed again on metals and left as it was elsewhere, so another form may be lower in them. Each value is for the lowest structure found in which the adsorbate stays whole, counted from the clean slab and the free adsorbate, and is negative for binding. A member that reacted in every start, or in effect in its lowest structure, is missing. Reactions weren't searched for and no barrier was calculated, so a member with no remark on a lower product may be only metastable too. Members can also differ in their cell, as each one's coverage shows, and unlike surfaces in their slab's thickness and in how fully they're ended."], "members": [{"member": "NH3", "note": "0.7 per nm²; no bond to the surface; its class is unchecked against measurements", "r²SCAN+rVV10": -0.19, "rev-vdW-DF2": -0.15, "RPBE-D3": -0.13, "HSE06-D3": -0.18, "ωB97M-V": -0.2}, {"member": "MeNH2", "note": "0.7 per nm²; no bond to the surface; its class is unchecked against measurements", "r²SCAN+rVV10": -0.28, "rev-vdW-DF2": -0.23, "RPBE-D3": -0.21, "HSE06-D3": -0.28, "ωB97M-V": -0.3}, {"member": "HNMe2", "note": "0.7 per nm²; no bond to the surface; its class is unchecked against measurements", "r²SCAN+rVV10": -0.27, "rev-vdW-DF2": -0.23, "RPBE-D3": -0.28, "HSE06-D3": -0.3, "ωB97M-V": -0.28}, {"member": "NMe3", "note": "0.7 per nm²; no bond to the surface; its class is unchecked against measurements", "r²SCAN+rVV10": -0.45, "rev-vdW-DF2": -0.37, "RPBE-D3": -0.37, "HSE06-D3": -0.45, "ωB97M-V": -0.49}], "agreement": {"margin": 0.05, "all methods": {"on_each_member's_sign": {"agree": 4, "disagree": 0}, "on_each_pair's_order": {"agree": 5, "disagree": 0, "too_close_to_tell": 1}}, "rev-vdW-DF2 against r²SCAN+rVV10": {"on_each_member's_sign": {"agree": 4, "disagree": 0}, "on_each_pair's_order": {"agree": 5, "disagree": 0, "too_close_to_tell": 1}, "mean_difference": 0.0525, "mean_absolute_difference_as_percent_of_the_mean_size": 17.6, "mean_absolute_difference_in_changes_between_members_as_percent_of_their_mean_size": 16.5}, "RPBE-D3 against r²SCAN+rVV10": {"on_each_member's_sign": {"agree": 4, "disagree": 0}, "on_each_pair's_order": {"agree": 5, "disagree": 0, "too_close_to_tell": 1}, "mean_difference": 0.05, "mean_absolute_difference_as_percent_of_the_mean_size": 18.5, "mean_absolute_difference_in_changes_between_members_as_percent_of_their_mean_size": 35.4}, "HSE06-D3 against r²SCAN+rVV10": {"on_each_member's_sign": {"agree": 4, "disagree": 0}, "on_each_pair's_order": {"agree": 5, "disagree": 0, "too_close_to_tell": 1}, "mean_difference": -0.005, "mean_absolute_difference_as_percent_of_the_mean_size": 3.4, "mean_absolute_difference_in_changes_between_members_as_percent_of_their_mean_size": 15.2}, "ωB97M-V against r²SCAN+rVV10": {"on_each_member's_sign": {"agree": 4, "disagree": 0}, "on_each_pair's_order": {"agree": 5, "disagree": 0, "too_close_to_tell": 1}, "mean_difference": -0.02, "mean_absolute_difference_as_percent_of_the_mean_size": 6.7, "mean_absolute_difference_in_changes_between_members_as_percent_of_their_mean_size": 12.7}}}]}